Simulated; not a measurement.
{"subject": "Diffusion of Cl in place of Si, with one Si vacancy, along the Σ3 (112)[1-10] symmetric tilt boundary of CoSi2 (fluorite)", "series": ["Vacancies, alone or with a guest, diffusing along the Σ3 (112)[1-10] symmetric tilt boundary of CoSi2 (fluorite), in which the moving element changes", "Diffusion of Cl in place of Si, with one Si vacancy, along grain boundaries of CoSi2 (fluorite), in which the boundary changes"], "method": "Plane-wave PAW r²SCAN, at a cutoff of 510 eV, with no spin–orbit coupling, zero-point energy, tunnelling or entropy. The periodic cell has 198 sites and one defect, 9.2 Å from its images. Its size is fixed, as are the atoms at its second boundary, 12.1 Å away. The perfect crystal's cell has 96 sites, and meshes that are about as dense. A learned potential proposed the defect's forms and the hops between them, some of several atoms at once, within about 4.5 Å of the boundary. An optimiser of ours then relaxed on r²SCAN's forces the forms that might be lowest, and the forms and saddles of the lowest routes, aiming at 0.03 eV/Å, on 4 k-points and with a Gaussian smearing of 0.25 eV. Those runs had no spin. It passed by those of the host's hops that the potential, corrected by the case's DFT results, put about 0.3 eV or more under their route's top. For some lesser hop it found only a path that stays under the route's top, and no saddle. Hops in which atoms pass from site to site in a ring round the cell, or that take an antisite about half its width from the rest of the defect, were left out. Each relaxed hop was traced from end to end, in steps that move no atom by more than about 1 Å, so a short one may have no points but its ends and its top. No frequencies were calculated. Each energy is a single point on 24 k-points, with a search for lower electronic states, extrapolated from a smearing of 0.15 eV. There the program solves a few k-points and interpolates to the rest, and the search's trials take a coarser mesh. The other methods are such single points on r²SCAN's deciding structures, on 24 k-points, scaled to their own volume of CoSi2: PBEsol (390 eV, lengths × 0.9993) and RPBE (390 eV, lengths × 1.0144). Lengths, charges and moments are r²SCAN's. A route is a chain of hops that carries Cl on without end, at least partly along the named direction, and its migration barrier is its highest point over that defect's lowest form. A guest and its vacancy or extra atom travel together, within about half the cell's width, so routes on which they part are left out. Of the host's atoms only Si was sent from site to site, so forms and routes with antisites weren't sought, though any that turned up count. They could raise or lower the barrier. Each migration barrier counts from the lowest state in its own cell, so where the boundary binds the mover it can have a higher one than the crystal and still carry more.", "known_errors": "In random cases without a gap, a second search, twice as hard and on another potential, changed the easiest direction's value by 0.03 eV on average (2% of the mean value), and by over 0.1 eV in 4 of 32, and the other direction's by 0.02 eV on average (1% of the mean value), and by over 0.1 eV in 3 of 32. In tests, mostly of metals' grain boundaries, a new search in a cell of about twice the area changed the easiest direction's value by 0.15 eV on average (8% of the mean value), and by over 0.1 eV in 7 of 12, and the other direction's by 0.13 eV on average (6% of the mean value), and by over 0.1 eV in 3 of 11. One ordered boundary or interface at 0 K isn't a real one, which is more disordered and has many routes. ", "lab_check": "Too few measurements could be compared to pass or fail our migration barriers in conducting compounds. The mean error of r²SCAN was 1.56 eV for 3 loosely measured activation energies of guests in films of TiN (205% of their size, with all of ours too high). Such measurements disagree widely, and a film may have open gaps between its grains.", "clean_boundary": {"method": "r²SCAN", "crystal": "fluorite", "sigma": 3, "disorientation_deg": 60.0, "energy_J_m2": 0.712, "excess_volume_A": 0.14, "roomiest_hole_radius_A": 2.33, "roomiest_hole_radius_in_the_bulk_A": 2.3, "repeat_in_coincidence_cells": 1, "found_by": "A search of 869 trials on interatomic potentials, ranked by the learned PET-MAD, varied the grains' slide, the boundary's number of atoms and its repeat, at the crystal's composition. r²SCAN relaxed the lowest candidates, and this is the lowest of those that ended soundly, or the simplest that ties with it."}, "in_the_perfect_crystal": [{"defect": "Cl in place of Si, with one Si vacancy", "searched": {"PET-MAD": {"starts": 99, "forms": 7, "paths": 13}, "r²SCAN": {"forms": 2, "paths": 2}}, "forms": [{"form": "A", "Cl": {"neighbours_A": {"Co": [2.23, 2.23, 2.28, 2.29]}, "next_atom_beyond_those_A": 2.8, "Voronoi_volume_A3": 15.2, "from_the_nearest_Si_site_A": 0.17, "Bader_charge_e": -0.57}, "emptiest_Si_site_before_it_was_emptied": {"neighbours_A": {"Co": [2.3, 2.3, 2.3, 2.3], "Si": [2.66, 2.66, 2.66, 2.66, 2.66, 2.66]}, "next_atom_beyond_those_A": 3.76, "Voronoi_volume_A3": 13.5}, "nearest_atom_to_that_site_now_A": 2.15, "Cl_to_that_A": 2.49, "over_the_lowest_form_eV": {"r²SCAN": 0.0}}, {"form": "B", "Cl": {"neighbours_A": {"Co": [2.25, 2.25, 2.26, 2.29], "Si": [2.78, 2.78, 2.79, 2.79, 2.82, 2.82]}, "next_atom_beyond_those_A": 3.69, "Voronoi_volume_A3": 14.3, "from_the_nearest_Si_site_A": 0.04, "Bader_charge_e": -0.56}, "emptiest_Si_site_before_it_was_emptied": {"neighbours_A": {"Co": [2.3, 2.3, 2.3, 2.3], "Si": [2.66, 2.66, 2.66, 2.66, 2.66, 2.66]}, "next_atom_beyond_those_A": 3.76, "Voronoi_volume_A3": 13.5}, "nearest_atom_to_that_site_now_A": 2.15, "Cl_to_that_A": 3.72, "over_the_lowest_form_eV": {"r²SCAN": 0.71}}], "main_hops": [{"hop": 1, "between_forms": ["A", "A"], "atoms_that_move_A": [["Cl", 2.32]], "Cl_at_the_top": {"neighbours_A": {"Co": [2.13, 2.14]}, "next_atom_beyond_those_A": 2.81, "Voronoi_volume_A3": 17.0, "Bader_charge_e": -0.58}, "top_over_its_two_ends_eV": {"r²SCAN": [1.04, 1.04]}, "top_over_the_lowest_form_eV": {"r²SCAN": 1.04}}, {"hop": 2, "between_forms": ["A", "B"], "atoms_that_move_A": [["Si", 2.77]], "Si_at_the_top": {"neighbours_A": {"Co": [2.13, 2.17]}, "next_atom_beyond_those_A": 2.52, "Voronoi_volume_A3": 15.4, "Bader_charge_e": 0.69}, "top_over_its_two_ends_eV": {"r²SCAN": [1.94, 1.23]}, "top_over_the_lowest_form_eV": {"r²SCAN": 1.94}}], "lowest_route_in_any_direction": {"hops_in_a_repeat": 6, "repeat_A": 3.76, "highest_hop": 2, "migration_barrier_eV": {"r²SCAN": 1.94, "PBEsol": 1.72, "RPBE": 1.61}}}], "at_the_boundary": [{"defect": "Cl in place of Si, with one Si vacancy", "searched": {"PET-MAD": {"starts": 679, "forms": 323, "paths": 472}, "r²SCAN": {"forms": 24, "paths": 13, "further_tops_looked_at": 20}}, "forms": [{"form": "A", "Cl": {"height_A": 0.03, "neighbours_A": {"Co": [2.31, 2.35, 2.37], "Si": [2.58, 2.61]}, "next_atom_beyond_those_A": 2.94, "Voronoi_volume_A3": 17.7, "from_the_nearest_Si_site_A": 0.52, "Bader_charge_e": -0.6}, "emptiest_Si_site_before_it_was_emptied": {"height_A": 1.17, "neighbours_A": {"Co": [2.22, 2.31, 2.34, 2.34], "Si": [2.52, 2.56, 2.56, 2.6]}, "next_atom_beyond_those_A": 3.01, "Voronoi_volume_A3": 13.7}, "nearest_atom_to_that_site_now_A": 1.84, "Cl_to_that_A": 3.18, "over_the_lowest_form_eV": {"r²SCAN": 0.0}}, {"form": "B", "Cl": {"height_A": 0.08, "neighbours_A": {"Si": [2.29], "Co": [2.3, 2.31]}, "next_atom_beyond_those_A": 2.93, "Voronoi_volume_A3": 19.1, "from_the_nearest_Si_site_A": 0.88, "Bader_charge_e": -0.68}, "emptiest_Si_site_before_it_was_emptied": {"height_A": 1.38, "neighbours_A": {"Co": [2.24, 2.24, 2.29], "Si": [2.42, 2.59, 2.59, 2.6, 2.6, 2.61]}, "next_atom_beyond_those_A": 3.61, "Voronoi_volume_A3": 13.3}, "nearest_atom_to_that_site_now_A": 1.87, "Cl_to_that_A": 1.87, "over_the_lowest_form_eV": {"r²SCAN": 0.07}}, {"form": "C", "Cl": {"height_A": 1.41, "neighbours_A": {"Co": [2.24, 2.25, 2.29], "Si": [2.48, 2.66]}, "next_atom_beyond_those_A": 2.86, "Voronoi_volume_A3": 15.6, "from_the_nearest_Si_site_A": 0.83, "Bader_charge_e": -0.62}, "emptiest_Si_site_before_it_was_emptied": {"height_A": 0.15, "neighbours_A": {"Co": [2.31, 2.31, 2.36, 2.36, 2.39], "Si": [2.6, 2.6, 2.62, 2.77]}, "next_atom_beyond_those_A": 3.01, "Voronoi_volume_A3": 13.2}, "nearest_atom_to_that_site_now_A": 1.99, "Cl_to_that_A": 1.99, "over_the_lowest_form_eV": {"r²SCAN": 0.82}}, {"form": "D", "Cl": {"height_A": 0.06, "neighbours_A": {"Si": [2.29], "Co": [2.32, 2.32]}, "next_atom_beyond_those_A": 2.72, "Voronoi_volume_A3": 18.3, "from_the_nearest_Si_site_A": 0.66, "Bader_charge_e": -0.68}, "emptiest_Si_site_before_it_was_emptied": {"height_A": 0.0, "neighbours_A": {"Co": [2.22, 2.25, 2.4], "Si": [2.5, 2.6, 2.6, 2.76, 2.76]}, "next_atom_beyond_those_A": 3.14, "Voronoi_volume_A3": 15.8}, "nearest_atom_to_that_site_now_A": 2.35, "Cl_to_that_A": 3.1, "over_the_lowest_form_eV": {"r²SCAN": 0.83}}, {"form": "E", "Cl": {"height_A": 2.1, "neighbours_A": {"Co": [2.19, 2.23, 2.25]}, "next_atom_beyond_those_A": 2.6, "Voronoi_volume_A3": 15.3, "from_the_nearest_Si_site_A": 0.63, "Bader_charge_e": -0.61, "moment_muB": 0.0}, "emptiest_Si_site_before_it_was_emptied": {"height_A": 1.28, "neighbours_A": {"Co": [2.26, 2.37, 2.41, 2.41, 3.0], "Si": [2.52, 2.6, 2.6, 2.6, 2.6, 2.71]}, "next_atom_beyond_those_A": 3.62, "Voronoi_volume_A3": 13.2}, "nearest_atom_to_that_site_now_A": 2.27, "Cl_to_that_A": 3.25, "over_the_lowest_form_eV": {"r²SCAN": 1.41}}, {"form": "F", "Cl": {"height_A": 0.07, "neighbours_A": {"Co": [2.36, 2.41, 2.45], "Si": [2.44]}, "next_atom_beyond_those_A": 2.87, "Voronoi_volume_A3": 18.0, "from_the_nearest_Si_site_A": 0.44, "Bader_charge_e": -0.6}, "emptiest_Si_site_before_it_was_emptied": {"height_A": 2.09, "neighbours_A": {"Co": [2.3, 2.3, 2.34, 2.46], "Si": [2.5, 2.56, 2.56, 2.69, 2.71, 2.71]}, "next_atom_beyond_those_A": 3.73, "Voronoi_volume_A3": 13.4}, "nearest_atom_to_that_site_now_A": 2.22, "Cl_to_that_A": 4.31, "over_the_lowest_form_eV": {"r²SCAN": 1.44}}, {"form": "G", "Cl": {"height_A": 1.55, "neighbours_A": {"Co": [2.13, 2.29, 2.32], "Si": [2.51, 2.62, 2.63]}, "next_atom_beyond_those_A": 2.81, "Voronoi_volume_A3": 14.6, "from_the_nearest_Si_site_A": 0.53, "Bader_charge_e": -0.62}, "emptiest_Si_site_before_it_was_emptied": {"height_A": 2.31, "neighbours_A": {"Co": [2.26, 2.32, 2.32, 2.4], "Si": [2.59, 2.59, 2.62, 2.62, 2.7, 2.77]}, "next_atom_beyond_those_A": 3.54, "Voronoi_volume_A3": 13.5}, "nearest_atom_to_that_site_now_A": 2.11, "Cl_to_that_A": 3.47, "over_the_lowest_form_eV": {"r²SCAN": 2.31}}], "main_hops": [{"hop": 1, "between_forms": ["D", "D"], "atoms_that_move_A": [["Cl", 2.44]], "Cl_at_the_top": {"height_A": 0.17, "neighbours_A": {"Si": [2.1]}, "next_atom_beyond_those_A": 2.66, "Voronoi_volume_A3": 19.6, "Bader_charge_e": -0.79}, "top_over_its_two_ends_eV": {"r²SCAN": [0.99, 0.99]}, "top_over_the_lowest_form_eV": {"r²SCAN": 1.81}}, {"hop": 2, "between_forms": ["F", "D"], "atoms_that_move_A": [["Si", 2.17]], "Si_at_the_top": {"height_A": 0.73, "neighbours_A": {"Co": [2.23, 2.27], "Si": [2.66, 2.67]}, "next_atom_beyond_those_A": 3.22, "Voronoi_volume_A3": 18.7, "Bader_charge_e": 0.34}, "top_over_its_two_ends_eV": {"r²SCAN": [0.38, 0.99]}, "top_over_the_lowest_form_eV": {"r²SCAN": 1.82}}, {"hop": 3, "between_forms": ["G", "E"], "atoms_that_move_A": [["Cl", 2.89]], "Cl_at_the_top": {"height_A": 1.9, "neighbours_A": {"Co": [2.12, 2.2], "Si": [2.16]}, "next_atom_beyond_those_A": 2.64, "Voronoi_volume_A3": 15.9, "Bader_charge_e": -0.8, "moment_muB": 0.01}, "top_over_its_two_ends_eV": {"r²SCAN": [0.45, 1.35]}, "top_over_the_lowest_form_eV": {"r²SCAN": 2.76}}, {"hop": 4, "between_forms": ["G", "C"], "atoms_that_move_A": [["Si", 3.02]], "Si_at_the_top": {"height_A": 0.9, "neighbours_A": {"Co": [2.12, 2.17]}, "next_atom_beyond_those_A": 2.58, "Voronoi_volume_A3": 15.5, "Bader_charge_e": 0.71}, "top_over_its_two_ends_eV": {"r²SCAN": [0.59, 2.08]}, "top_over_the_lowest_form_eV": {"r²SCAN": 2.9}}], "lowest_route_along_[1-10]": {"hops_in_a_repeat": 7, "repeat_A": {"[1-10]": 3.76, "[11-1]": 0.0}, "highest_hop": 2, "migration_barrier_eV": {"r²SCAN": 1.82, "PBEsol": 1.78, "RPBE": 1.59}}, "lowest_route_along_[11-1]": {"hops_in_a_repeat": 27, "repeat_A": {"[1-10]": 0.0, "[11-1]": 9.21}, "highest_hop": 4, "migration_barrier_eV": {"r²SCAN": 2.9, "PBEsol": 2.64, "RPBE": 2.49}}}], "result": {"in the perfect crystal": {"migration_barrier_eV": {"r²SCAN": 1.94, "PBEsol": 1.72, "RPBE": 1.61}}, "along [1-10]": {"migration_barrier_eV": {"r²SCAN": 1.82, "PBEsol": 1.78, "RPBE": 1.59}}, "along [11-1]": {"migration_barrier_eV": {"r²SCAN": 2.9, "PBEsol": 2.64, "RPBE": 2.49}}, "segregation_energy_eV_negative_if_bound": {"r²SCAN": -1.6, "PBEsol": -1.57, "RPBE": -1.47}, "easiest_top_over_the_lowest_state_in_the_perfect_crystal_eV": {"r²SCAN": 0.22, "PBEsol": 0.21, "RPBE": 0.12}, "easiest_direction_less_the_perfect_crystal_eV": {"r²SCAN": -0.12, "PBEsol": 0.06, "RPBE": -0.01}, "agreement": "The methods disagree on the sign. In r²SCAN the migration barrier is lower along the boundary. In PBEsol the migration barrier is higher along the boundary. In RPBE the difference is within 0.05 eV of zero. They span 0.18 eV, or 150% of the largest.", "with_the_segregation_energy_counted": {"about": "That difference plus the segregation energy is the change in the activation energy of the flux that this defect carries, while it's dilute and in equilibrium with the perfect crystal. A strongly bound one soon fills its sites, and then gains less. Another defect may carry more.", "easiest_direction_less_the_perfect_crystal_eV": {"r²SCAN": -1.72, "PBEsol": -1.52, "RPBE": -1.49}, "agreement": "The methods agree on the sign. In r²SCAN, PBEsol and RPBE that flux has a lower activation energy along the boundary. They span 0.23 eV, or 13% of the largest."}, "log10_rates": {"about": "The common logarithm of (kT/h) exp(−E/kT), per second, with that migration barrier as E. The prefactor is assumed, and entropies and correlation are left out, so it may be off by a few powers of ten. It's for a defect that is already there.", "at_100_C": {"easiest direction": {"r²SCAN": -11.7, "PBEsol": -11.2, "RPBE": -8.6, "spread": 3.1}, "perfect crystal": {"r²SCAN": -13.3, "PBEsol": -10.3, "RPBE": -8.9, "spread": 4.4}}, "at_400_C": {"easiest direction": {"r²SCAN": -0.5, "PBEsol": -0.2, "RPBE": 1.2, "spread": 1.7}, "perfect crystal": {"r²SCAN": -1.4, "PBEsol": 0.3, "RPBE": 1.1, "spread": 2.5}}}}, "structures": {"of": "Cl in place of Si, with one Si vacancy, at the boundary, relaxed in r²SCAN", "cell_A": [[11.276, 0.0, 0.0], [0.0, 9.2068, 0.0], [0.0, 0.0, 24.1439]], "boundary_at_z_A": 12.07, "symbols": "Co Co Co Co Co Co Co Co Co Si Si Si Si Si Si Si Si Si Si Si Si Si Si Si Si Si Si Co Co Co Co Co Co Co Co Co Co Co Co Co Co Co Co Co Co Co Co Co Co Co Co Co Co Co Co Co Co Co Co Co Co Co Co Co Co Co Co Co Co Co Co Co Co Co Co Co Co Co Co Co Co Co Co Co Si Si Si Si Si Si Si Si Si Si Si Si Si Si Si Si Si Si Si Si Si Si Si Si Si Si Si Si Si Si Si Si Si Si Si Si Si Si Si Si Si Si Si Si Si Si Si Si Si Si Si Si Si Si Si Si Si Si Si Si Si Si Si Si Si Si Si Si Si Si Si Si Si Si Si Si Si Si Si Si Si Si Si Si Si Si Si Si Si Si Si Si Si Si Si Si Si Si Si Si Si Si Si Si Si Si Si Si Si Si Si Si Cl", "lowest_form_A": [[0.94, 4.94, 1.14], [0.94, 4.34, 22.95], [2.82, 7.7, 24.0], [4.7, 4.94, 1.14], [4.7, 4.34, 22.95], [6.58, 7.7, 24.0], [8.46, 4.94, 1.14], [8.46, 4.34, 22.95], [10.34, 7.7, 24.0], [0.94, 2.66, 0.97], [0.94, 7.25, 1.17], [0.94, 2.05, 22.77], [0.94, 6.71, 22.86], [2.82, 5.31, 23.99], [2.82, 0.88, 24.14], [4.7, 2.66, 0.97], [4.7, 7.25, 1.17], [4.7, 2.05, 22.77], [4.7, 6.71, 22.86], [6.58, 5.31, 23.99], [6.58, 0.88, 24.14], [8.46, 2.66, 0.97], [8.46, 7.25, 1.17], [8.46, 2.05, 22.77], [8.46, 6.71, 22.86], [10.34, 5.31, 23.99], [10.34, 0.88, 24.14], [2.82, 1.85, 2.0], [0.94, 8.04, 3.25], [2.82, 4.92, 4.36], [0.95, 1.86, 5.38], [2.82, 7.99, 6.53], [0.95, 4.9, 7.62], [2.84, 1.85, 8.68], [0.96, 7.93, 9.81], [2.82, 4.86, 10.94], [1.01, 1.65, 11.99], [2.85, 3.79, 13.19], [1.02, 7.32, 13.99], [2.82, 1.27, 15.18], [0.94, 4.32, 16.41], [2.81, 7.38, 17.38], [0.96, 1.22, 18.57], [2.81, 4.27, 19.67], [0.94, 7.34, 20.67], [2.82, 1.18, 21.91], [6.58, 1.85, 2.0], [4.7, 8.04, 3.25], [6.58, 4.92, 4.35], [4.7, 1.85, 5.37], [6.58, 7.98, 6.51], [4.71, 4.9, 7.61], [6.58, 1.82, 8.67], [4.71, 7.95, 9.8], [6.62, 4.84, 10.88], [4.71, 1.64, 12.04], [6.54, 4.24, 13.24], [4.63, 7.3, 14.0], [6.57, 1.13, 15.34], [4.69, 4.3, 16.44], [6.56, 7.34, 17.4], [4.68, 1.2, 18.57], [6.57, 4.26, 19.68], [4.7, 7.33, 20.68], [6.57, 1.17, 21.91], [10.34, 1.85, 2.0], [8.46, 8.04, 3.25], [10.34, 4.92, 4.36], [8.46, 1.85, 5.36], [10.35, 7.98, 6.54], [8.46, 4.91, 7.59], [10.34, 1.83, 8.64], [8.46, 7.96, 9.81], [10.31, 4.78, 10.88], [8.49, 1.47, 11.98], [10.34, 4.26, 13.25], [8.44, 7.34, 14.06], [10.29, 1.15, 15.38], [8.44, 4.28, 16.42], [10.35, 7.35, 17.38], [8.45, 1.2, 18.61], [10.33, 4.26, 19.67], [8.46, 7.33, 20.68], [10.34, 1.18, 21.91], [2.82, 8.72, 2.1], [2.82, 4.17, 2.21], [0.94, 1.12, 3.2], [0.94, 5.7, 3.27], [2.82, 2.61, 4.27], [2.82, 7.23, 4.36], [0.95, 8.76, 5.43], [0.94, 4.16, 5.43], [2.83, 1.09, 6.48], [2.83, 5.68, 6.53], [0.96, 2.6, 7.57], [0.95, 7.21, 7.62], [2.84, 8.75, 8.67], [2.83, 4.13, 8.71], [0.94, 1.08, 9.68], [0.93, 5.58, 9.79], [2.89, 7.04, 10.62], [2.86, 2.5, 10.9], [0.91, 3.89, 11.9], [2.86, 6.14, 13.03], [0.9, 0.54, 14.32], [0.97, 4.98, 14.24], [2.83, 8.15, 15.22], [2.81, 3.51, 15.41], [0.95, 6.62, 16.26], [0.92, 2.0, 16.42], [2.82, 0.48, 17.38], [2.81, 5.07, 17.5], [0.94, 8.12, 18.5], [0.94, 3.52, 18.57], [2.82, 6.58, 19.57], [2.82, 1.98, 19.68], [0.94, 0.44, 20.71], [0.93, 5.05, 20.74], [2.82, 8.1, 21.71], [2.82, 3.58, 21.83], [6.58, 8.72, 2.1], [6.58, 4.17, 2.21], [4.7, 1.12, 3.2], [4.7, 5.7, 3.27], [6.58, 2.6, 4.26], [6.58, 7.23, 4.34], [4.7, 8.76, 5.43], [4.7, 4.15, 5.43], [6.58, 1.08, 6.47], [6.58, 5.68, 6.52], [4.71, 2.6, 7.57], [4.71, 7.2, 7.59], [6.58, 8.73, 8.66], [6.6, 4.11, 8.68], [4.7, 1.05, 9.78], [4.74, 5.58, 9.76], [6.58, 7.13, 10.7], [6.59, 2.45, 10.83], [4.73, 3.95, 11.86], [4.73, 8.44, 12.0], [6.56, 6.52, 13.03], [6.64, 1.92, 13.28], [4.69, 0.47, 14.14], [4.67, 4.97, 14.28], [6.53, 8.06, 15.21], [6.57, 3.48, 15.37], [4.68, 6.6, 16.29], [4.69, 1.97, 16.4], [6.57, 0.43, 17.51], [6.57, 5.04, 17.5], [4.69, 8.11, 18.5], [4.69, 3.51, 18.58], [6.57, 6.57, 19.59], [6.56, 1.96, 19.68], [4.69, 0.44, 20.71], [4.7, 5.04, 20.74], [6.58, 8.1, 21.71], [6.58, 3.58, 21.83], [10.34, 8.72, 2.1], [10.34, 4.17, 2.21], [8.46, 1.12, 3.2], [8.46, 5.7, 3.27], [10.34, 2.6, 4.27], [10.34, 7.23, 4.36], [8.47, 8.75, 5.43], [8.46, 4.15, 5.42], [10.34, 1.08, 6.46], [10.35, 5.68, 6.53], [8.45, 2.6, 7.55], [8.46, 7.2, 7.6], [10.35, 8.73, 8.69], [10.34, 4.12, 8.67], [8.47, 1.04, 9.7], [8.47, 5.59, 9.75], [10.32, 7.07, 10.68], [10.36, 2.42, 10.83], [8.45, 3.85, 11.96], [8.46, 8.33, 12.04], [10.32, 6.52, 13.04], [10.34, 1.94, 13.28], [8.45, 0.46, 14.19], [8.44, 5.03, 14.27], [10.36, 8.06, 15.19], [10.32, 3.49, 15.36], [8.45, 6.59, 16.31], [8.43, 1.97, 16.44], [10.33, 0.44, 17.53], [10.33, 5.04, 17.49], [8.46, 8.1, 18.5], [8.45, 3.5, 18.59], [10.34, 6.57, 19.58], [10.34, 1.97, 19.68], [8.46, 0.43, 20.74], [8.46, 5.04, 20.74], [10.34, 8.1, 21.71], [10.34, 3.58, 21.83], [1.39, 8.58, 12.04]], "top_of_the_easiest_route_A": [[0.94, 4.94, 1.14], [0.94, 4.34, 22.95], [2.82, 7.7, 24.0], [4.7, 4.94, 1.14], [4.7, 4.34, 22.95], [6.58, 7.7, 24.0], [8.46, 4.94, 1.14], [8.46, 4.34, 22.95], [10.34, 7.7, 24.0], [0.94, 2.66, 0.97], [0.94, 7.25, 1.17], [0.94, 2.05, 22.77], [0.94, 6.71, 22.86], [2.82, 5.31, 23.99], [2.82, 0.88, 24.14], [4.7, 2.66, 0.97], [4.7, 7.25, 1.17], [4.7, 2.05, 22.77], [4.7, 6.71, 22.86], [6.58, 5.31, 23.99], [6.58, 0.88, 24.14], [8.46, 2.66, 0.97], [8.46, 7.25, 1.17], [8.46, 2.05, 22.77], [8.46, 6.71, 22.86], [10.34, 5.31, 23.99], [10.34, 0.88, 24.14], [2.82, 1.86, 2.0], [0.94, 8.08, 3.25], [2.82, 4.98, 4.35], [0.95, 1.94, 5.37], [2.82, 8.1, 6.52], [0.95, 5.04, 7.6], [2.82, 1.99, 8.67], [0.92, 8.11, 9.81], [2.84, 5.12, 10.89], [0.95, 2.12, 12.04], [2.86, 3.92, 13.06], [0.99, 7.28, 13.98], [2.84, 1.01, 15.38], [0.96, 4.18, 16.34], [2.81, 7.23, 17.42], [0.94, 1.13, 18.58], [2.81, 4.19, 19.66], [0.93, 7.29, 20.68], [2.82, 1.15, 21.92], [6.58, 1.86, 2.0], [4.7, 8.07, 3.25], [6.58, 4.98, 4.34], [4.7, 1.94, 5.37], [6.59, 8.09, 6.5], [4.71, 5.03, 7.59], [6.58, 1.98, 8.63], [4.73, 8.12, 9.73], [6.67, 4.99, 10.86], [4.7, 1.98, 11.96], [6.48, 4.05, 13.12], [4.69, 7.26, 14.1], [6.5, 1.0, 15.32], [4.69, 4.18, 16.4], [6.58, 7.23, 17.43], [4.7, 1.12, 18.63], [6.58, 4.19, 19.66], [4.7, 7.28, 20.68], [6.58, 1.15, 21.92], [10.34, 1.86, 2.0], [8.46, 8.07, 3.24], [10.34, 4.98, 4.34], [8.46, 1.93, 5.35], [10.34, 8.09, 6.53], [8.46, 5.05, 7.56], [10.34, 1.98, 8.62], [8.45, 8.15, 9.85], [10.24, 4.94, 10.83], [8.47, 1.4, 11.92], [10.45, 4.1, 13.12], [8.45, 7.21, 14.06], [10.28, 1.07, 15.35], [8.44, 4.15, 16.34], [10.35, 7.24, 17.37], [8.44, 1.12, 18.58], [10.33, 4.2, 19.64], [8.46, 7.29, 20.67], [10.34, 1.16, 21.91], [2.82, 8.74, 2.09], [2.82, 4.19, 2.21], [0.94, 1.16, 3.21], [0.94, 5.74, 3.26], [2.82, 2.66, 4.26], [2.82, 7.3, 4.36], [0.94, 8.85, 5.41], [0.94, 4.24, 5.43], [2.82, 1.19, 6.48], [2.83, 5.79, 6.51], [0.95, 2.72, 7.56], [0.94, 7.35, 7.61], [2.82, 8.91, 8.67], [2.83, 4.29, 8.68], [0.93, 1.25, 9.77], [0.92, 5.78, 9.72], [2.94, 7.28, 10.58], [2.81, 2.71, 10.81], [0.94, 4.26, 11.71], [2.92, 6.22, 13.06], [2.86, 1.7, 13.3], [0.91, 0.44, 14.32], [1.0, 4.93, 14.22], [2.83, 7.96, 15.26], [2.85, 3.35, 15.3], [0.95, 6.5, 16.26], [0.94, 1.86, 16.42], [2.83, 0.33, 17.55], [2.82, 4.94, 17.47], [0.93, 8.02, 18.5], [0.94, 3.44, 18.54], [2.82, 6.5, 19.6], [2.81, 1.9, 19.68], [0.94, 0.4, 20.73], [0.93, 5.0, 20.72], [2.82, 8.07, 21.71], [2.82, 3.55, 21.83], [6.58, 8.73, 2.09], [6.58, 4.19, 2.21], [4.7, 1.16, 3.21], [4.7, 5.74, 3.26], [6.58, 2.66, 4.25], [6.58, 7.29, 4.34], [4.7, 8.84, 5.41], [4.7, 4.23, 5.42], [6.58, 1.18, 6.46], [6.58, 5.79, 6.49], [4.7, 2.72, 7.56], [4.71, 7.34, 7.57], [6.59, 8.88, 8.64], [6.6, 4.26, 8.65], [4.7, 1.19, 9.76], [4.78, 5.78, 9.71], [6.54, 7.3, 10.74], [6.62, 2.61, 10.81], [4.72, 4.22, 11.7], [4.72, 9.08, 12.8], [6.57, 6.4, 13.03], [6.6, 1.73, 13.21], [4.7, 4.92, 14.27], [6.59, 7.93, 15.25], [6.55, 3.35, 15.29], [4.7, 6.48, 16.32], [4.69, 1.87, 16.45], [6.56, 0.33, 17.51], [6.58, 4.93, 17.46], [4.7, 8.02, 18.51], [4.7, 3.42, 18.57], [6.58, 6.49, 19.6], [6.58, 1.9, 19.69], [4.7, 0.39, 20.76], [4.7, 4.99, 20.72], [6.58, 8.07, 21.7], [6.58, 3.55, 21.83], [10.34, 8.73, 2.09], [10.34, 4.19, 2.21], [8.46, 1.16, 3.2], [8.46, 5.74, 3.26], [10.34, 2.66, 4.26], [10.34, 7.29, 4.36], [8.47, 8.84, 5.4], [8.46, 4.23, 5.41], [10.34, 1.19, 6.46], [10.35, 5.79, 6.5], [8.46, 2.74, 7.52], [8.46, 7.35, 7.61], [10.35, 8.88, 8.67], [10.33, 4.26, 8.64], [8.46, 1.2, 9.62], [8.44, 5.8, 9.69], [10.3, 7.21, 10.68], [10.32, 2.57, 10.82], [8.47, 3.86, 11.92], [8.46, 8.29, 12.1], [10.32, 6.41, 13.01], [10.29, 1.79, 13.24], [8.42, 0.34, 14.21], [8.46, 4.9, 14.2], [10.35, 7.96, 15.2], [10.33, 3.39, 15.3], [8.45, 6.47, 16.3], [8.38, 1.84, 16.4], [10.33, 0.34, 17.51], [10.33, 4.93, 17.44], [8.46, 8.02, 18.49], [8.45, 3.43, 18.54], [10.34, 6.5, 19.57], [10.33, 1.91, 19.66], [8.46, 0.39, 20.73], [8.46, 4.99, 20.72], [10.34, 8.07, 21.71], [10.34, 3.56, 21.82], [1.51, 8.4, 12.03]]}, "run_times": ["search for forms and paths on the learned potential PET-MAD (197 atoms): 9,572 s on 16 vCPUs (Intel Xeon).", "r²SCAN relaxations of forms, paths and saddles in the DFT code, 13 runs (197 atoms): 26 to 227 s each on one H100.", "force constants on the learned potential PET-MAD, from which DFT's optimiser starts, 9 runs (197 atoms): 67 to 598 s each on 8 vCPUs (AMD EPYC, Intel Xeon).", "search for forms and paths on the learned potential PET-MAD, 12 runs (95 to 197 atoms): 2 to 1,242 s each on 8 vCPUs (AMD EPYC, Intel Xeon).", "r²SCAN single point, with a search for lower electronic states, in the DFT code, 12 runs (197 to 198 atoms): 42 to 84 s each on one H100.", "PBEsol stresses of the perfect crystal, for its lattice, in the DFT code (3 atoms): 6 s on 16 vCPUs (AMD EPYC).", "PBEsol single point, with a search for lower electronic states, in the DFT code, 4 runs (197 atoms): 24 to 31 s each on one H100.", "RPBE stresses of the perfect crystal, for its lattice, in the DFT code (3 atoms): 6 s on 16 vCPUs (AMD EPYC).", "RPBE single point, with a search for lower electronic states, in the DFT code, 4 runs (197 atoms): 24 to 38 s each on one H100.", "PBEsol single point, with a search for lower electronic states, in the DFT code (198 atoms): 27 s on one H200.", "RPBE single point, with a search for lower electronic states, in the DFT code (198 atoms): 28 s on one H200.", "r²SCAN relaxations of forms, paths and saddles in the DFT code, 3 runs (95 atoms): 232 to 716 s each on 8 vCPUs (AMD EPYC, Intel Xeon).", "r²SCAN single point, with a search for lower electronic states, in the DFT code, 5 runs (95 to 96 atoms): 340 to 510 s each on 8 vCPUs (AMD EPYC).", "PBEsol single point, with a search for lower electronic states, in the DFT code, 3 runs (95 to 96 atoms): 139 to 158 s each on 8 vCPUs (AMD EPYC).", "RPBE single point, with a search for lower electronic states, in the DFT code, 3 runs (95 to 96 atoms): 137 to 169 s each on 8 vCPUs (AMD EPYC)."]}